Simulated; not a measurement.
{"series": "Adsorption of the hydrides of C, N, O and F on hydroxylated wurtzite ZnO(0001), with 5.6 bridging OH per nm²", "what_changes": "the element", "about": "These values are gathered from the members' own records, and the series may have further members that aren't given here. A pair of members is compared in the methods that have both. The methods disagree on it if two put it in opposite orders, each by more than any stated margin, and it's otherwise too close to tell if one is within that margin. Signs are counted likewise. A percentage is null where the mean size is within the margin. Agreement between methods doesn't show that they're right.", "quantities": [{"quantity": "adsorption energy, in eV", "methods_and_checks": ["Plane-wave PAW DFT, with one adsorbate in a periodic slab's cell. A learned potential proposed the poses, r²SCAN+rVV10 relaxed the best, and the other functionals took its lowest structure, which they relaxed again on metals and left as it was elsewhere, so another form may be lower in them. Each value is for the lowest structure found in which the adsorbate stays whole, counted from the clean slab and the free adsorbate, and is negative for binding. A member that reacted in every start, or in effect in its lowest structure, is missing. Reactions weren't searched for and no barrier was calculated, so a member with no remark on a lower product may be only metastable too. Members can also differ in their cell, as each one's coverage shows, and unlike surfaces in their slab's thickness and in how fully they're ended."], "members": [{"member": "CH4", "note": "0.9 per nm²; no bond to the surface; its class is unchecked against measurements", "r²SCAN+rVV10": -0.24, "rev-vdW-DF2": -0.14, "RPBE-D3": -0.27, "HSE06-D3": -0.23, "ωB97M-V": -0.24}, {"member": "NH3", "note": "0.9 per nm²; N bonded to the surface's Zn at 2.03 Å, hydrogen-bonded, with 4 Zn–O bonds of the slab opened; its class is unchecked against measurements", "r²SCAN+rVV10": -1.08, "rev-vdW-DF2": -1.12, "RPBE-D3": -1.34, "HSE06-D3": -1.22, "ωB97M-V": -1.0}, {"member": "H2O", "note": "0.9 per nm²; O bonded to the surface's Zn at 2.02 Å, hydrogen-bonded, with 4 Zn–O bonds of the slab opened; its class is unchecked against measurements", "r²SCAN+rVV10": -1.16, "rev-vdW-DF2": -1.1, "RPBE-D3": -1.22, "HSE06-D3": -1.19, "ωB97M-V": -1.05}, {"member": "HF", "note": "0.9 per nm²; H partly bonded to the surface's Zn at 2.20 Å, hydrogen-bonded; the search also met a lower product of a reaction, at -1.71 eV in r²SCAN+rVV10; its class is unchecked against measurements", "r²SCAN+rVV10": -0.57, "rev-vdW-DF2": -0.38, "RPBE-D3": -0.37, "HSE06-D3": -0.46, "ωB97M-V": -0.46}], "agreement": {"margin": 0.05, "all methods": {"on_each_member's_sign": {"agree": 4, "disagree": 0}, "on_each_pair's_order": {"agree": 5, "disagree": 1}}, "rev-vdW-DF2 against r²SCAN+rVV10": {"on_each_member's_sign": {"agree": 4, "disagree": 0}, "on_each_pair's_order": {"agree": 5, "disagree": 0, "too_close_to_tell": 1}, "mean_difference": 0.0775, "mean_absolute_difference_as_percent_of_the_mean_size": 12.8, "mean_absolute_difference_in_changes_between_members_as_percent_of_their_mean_size": 22.3}, "RPBE-D3 against r²SCAN+rVV10": {"on_each_member's_sign": {"agree": 4, "disagree": 0}, "on_each_pair's_order": {"agree": 5, "disagree": 1}, "mean_difference": -0.0375, "mean_absolute_difference_as_percent_of_the_mean_size": 18.0, "mean_absolute_difference_in_changes_between_members_as_percent_of_their_mean_size": 43.1}, "HSE06-D3 against r²SCAN+rVV10": {"on_each_member's_sign": {"agree": 4, "disagree": 0}, "on_each_pair's_order": {"agree": 5, "disagree": 0, "too_close_to_tell": 1}, "mean_difference": -0.0125, "mean_absolute_difference_as_percent_of_the_mean_size": 9.5, "mean_absolute_difference_in_changes_between_members_as_percent_of_their_mean_size": 24.2}, "ωB97M-V against r²SCAN+rVV10": {"on_each_member's_sign": {"agree": 4, "disagree": 0}, "on_each_pair's_order": {"agree": 5, "disagree": 0, "too_close_to_tell": 1}, "mean_difference": 0.075, "mean_absolute_difference_as_percent_of_the_mean_size": 9.8, "mean_absolute_difference_in_changes_between_members_as_percent_of_their_mean_size": 11.0}}}]}